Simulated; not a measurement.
{"property": "how strain changes a point defect's energies", "host": "wurtzite BeO", "formula": "BeO", "defect": "B on a site of Be paired with F on a site of O", "symbol": "B_Be–F_O", "method": "Plane-wave PAW DFT, in a supercell of 300 sites with one k-point at Γ, Gaussian smearing of 0.01 eV and no symmetry, at 0 K and without vibrations, dispersion or spin–orbit coupling. Each charge starts from its own lowest site, structure and spin, which a search of many sites, rebonded shapes and random moves had found in r²SCAN and HSE06, without strain and with an older build. HSE06 relaxed the atoms to 0.005 eV/Å without strain, and to 0.01 at each strain of the series. DD-r²SCAN and r²SCAN each moved the atoms again, without strain. Each method has its own lattice and elastic constants, and its cutoff's middle is 510 eV in HSE06, 570 eV in DD-r²SCAN and 570 eV in r²SCAN. DD-r²SCAN is a dielectric-dependent global hybrid on r²SCAN, whose 33.8% of exact exchange is the inverse of r²SCAN's optical permittivity. G₀W₀ gives only the slope of the host's gap, on r²SCAN's orbitals and lattice and among 6×6×4 k-points. Each relaxed cell was searched for lower electronic states, with an open shell's net spin held. A strained one starts from the unstrained structure and magnetic order, so another form may come lower under strain. Dipoles come from the stress less the perfect supercell's, averaged over the defect's own symmetry. Charged formation energies have Kumagai and Oba's correction, with r²SCAN's static permittivity and its slope in the strain. Their dipoles take the band edge's own slope, in place of the program's estimated offset.", "known_error": "Against measurements, and as a share of their mean size, HSE06 missed the volumes of 12 dopants in Si, Ge, GaAs and diamond by 20% on average, the pressure shifts of 16 levels in Si, Ge, GaAs and InP by 19%, and the traceless dipoles of 6 defects in Si and diamond by 26%, with every clear sign right. Most of those levels' shifts are largely the band's own. No other host was checked, and so no oxide or nitride.", "definitions": "Strain and stress are positive in tension. The conventional cell's a lies along x and its b in the plane of x and y, and tensors are listed as xx, yy, zz, yz, xz and xy. The elastic dipole is minus the formation energy's slope in the strain, with the atoms' chemical potentials fixed. The relaxation volume is that energy's slope in the pressure, where 1 Å³ is 6.24 meV/GPa. It's the crystal's change of volume at a fixed number of sites. An atom's listed neighbours are only its nearest, and may leave out bonds that are over about a tenth longer. A charged defect's values depend on where its electrons go, and have the Fermi level tied to the valence band's top unless they name the conduction band. Where a strain splits either edge, dipoles and slopes take its mean, while the series takes the highest valence state and the lowest conduction one. Under biaxial strain the crystal is a film on the named plane with a free face, and under uniaxial stress a bar along the named direction with free sides, both by linear elasticity. Slopes are for the printed orientation under each equivalent plane or direction. The series takes at each sign the one that lowers the energy most, as if the defect could turn. Each charge is oriented and turned by itself, so the difference of two charges' printed slopes needn't be a level's. The values hold only for the printed form and its copies under the host's symmetry. Any form on an unlike site or along an unlike bond (basal instead of along c, or the reverse) wasn't strained, though it can lie close in energy and have slopes of the other sign.", "notes": ["By the search it can also take the charge -4, -3, -2 and +2, at which it wasn't strained."], "host_crystal": {"space_group": "P6_3mc", "a_b_c_Å": {"HSE06": [2.684, 2.684, 4.357], "DD-r²SCAN": [2.669, 2.669, 4.333], "r²SCAN": [2.691, 2.691, 4.371]}, "volume_per_atom_Å3": {"HSE06": 6.8, "DD-r²SCAN": 6.68, "r²SCAN": 6.85}, "bulk_modulus_GPa": {"HSE06": 228, "DD-r²SCAN": 240, "r²SCAN": 225}, "elastic_constants_in_HSE06_GPa": {"C11": 464, "C12": 128, "C13": 91, "C33": 503, "C44": 150, "C66": 168}, "band_gap_eV": {"HSE06": 9.65, "DD-r²SCAN": 12.01, "r²SCAN": 8.56}, "gap_under_pressure_meV_per_GPa": {"HSE06": 50.0, "DD-r²SCAN": 50.8, "r²SCAN": 49.3, "G₀W₀": 54.0}, "dipole_to_add_per_unit_charge_for_the_conduction_band_in_HSE06_eV": [12.8, 12.8, 8.6, 0.0, 0.0, 0.0]}, "states": [{"charge": 1, "net_spin_μB": 1, "structure_in_HSE06": {"point_group_within_0.04_Å": "m", "in_words": "One F has 3 Be at 1.66 Å, and lies 0.50 Å from a site of O, which in the perfect crystal has 4 neighbours at a mean 1.64 Å. One B has 3 O at 1.49 to 1.50 Å, and lies 0.23 Å from a site of Be, which in the perfect crystal has 4 neighbours at a mean 1.64 Å. The largest moments, in μB, are 0.49 on B and 0.10 on F.", "nearest_atoms_Å": ["F 0.96 -0.55 -0.42", "B -0.96 0.55 0.42", "O -0.88 0.51 1.91", "O -2.10 -0.23 -0.15", "O -0.85 1.93 -0.15", "Be 0.62 -0.36 -2.04", "Be 2.04 0.47 0.31", "Be 0.61 -2.00 0.31"]}, "Bader_charges_and_volumes_in_HSE06": "F -0.96 e and 10.1 Å³; B +1.73 e and 4.2 Å³; the perfect host's Be +1.75 e and 1.4 Å³; the perfect host's O -1.75 e and 12.2 Å³", "elastic_dipole_eV": {"HSE06": [6.1, 0.9, 5.7, 2.4, -4.2, -4.5], "DD-r²SCAN": [6.3, 0.8, 5.5, 2.5, -4.4, -4.7], "r²SCAN": [6.1, 0.9, 5.8, 2.4, -4.2, -4.5]}, "relaxation_volume_Å3": {"HSE06": 3.0, "DD-r²SCAN": 2.8, "r²SCAN": 3.0}, "relaxation_volume_with_the_Fermi_level_at_the_conduction_band_Å3": {"HSE06": 11.0, "DD-r²SCAN": 11.0, "r²SCAN": 10.9}, "slopes_of_the_formation_energy": {"meV_per_%_of_biaxial_strain": {"(0 0 1)": {"HSE06": -50, "DD-r²SCAN": -52, "r²SCAN": -49}}, "meV_per_%_of_strain_under_uniaxial_stress": {"[1 0 0], [0 1 0]": {"HSE06": -51, "DD-r²SCAN": -54, "r²SCAN": -51}, "[1 1 0]": {"HSE06": 46, "DD-r²SCAN": 49, "r²SCAN": 46}}}}, {"charge": 0, "net_spin_μB": 0, "structure_in_HSE06": {"point_group_within_0.1_Å": "1", "in_words": "One F has 3 Be at 1.65 to 1.72 Å, and lies 0.28 Å from a site of O, which in the perfect crystal has 4 neighbours at a mean 1.64 Å. One B lies between the sites, with 3 O at 1.46 to 1.60 Å and 2 Be at 1.88 to 1.97 Å. A site of Be, which in the perfect crystal has 4 neighbours at a mean 1.64 Å, is empty, with 3 O at 1.46 to 1.56 Å and 1 F at 1.92 Å from its middle. The host's other largest moves are O by 0.49 Å and Be by 0.35 Å.", "nearest_atoms_Å": ["F -0.06 -1.47 -0.46", "B 0.10 1.13 0.30", "O 1.23 0.66 -0.49", "O -1.30 1.02 -0.40", "O -0.02 0.41 1.72", "Be -1.47 -2.07 0.17", "Be 1.40 -2.07 0.16", "Be -0.04 -1.24 -2.16", "Be 1.02 2.77 0.33", "Be -1.15 2.64 0.22"]}, "Bader_charges_and_volumes_in_HSE06": "F -0.93 e and 10.5 Å³; B +0.87 e and 5.5 Å³", "elastic_dipole_eV": {"HSE06": [0.3, 15.5, 6.5, 7.3, 1.2, -2.9], "DD-r²SCAN": [0.1, 16.1, 6.6, 7.8, 1.3, -3.5], "r²SCAN": [0.2, 15.4, 6.6, 7.3, 1.2, -3.1]}, "relaxation_volume_Å3": {"HSE06": 5.2, "DD-r²SCAN": 5.1, "r²SCAN": 5.3}, "slopes_of_the_formation_energy": {"meV_per_%_of_biaxial_strain": {"(0 0 1)": {"HSE06": -135, "DD-r²SCAN": -138, "r²SCAN": -133}}, "meV_per_%_of_strain_under_uniaxial_stress": {"[1 0 0]": {"HSE06": 44, "DD-r²SCAN": 48, "r²SCAN": 45}, "[1 1 0]": {"HSE06": -66, "DD-r²SCAN": -65, "r²SCAN": -65}, "[0 1 0]": {"HSE06": -130, "DD-r²SCAN": -139, "r²SCAN": -131}}}}, {"charge": -1, "net_spin_μB": 1, "structure_in_HSE06": {"point_group_within_0.04_Å": "1", "in_words": "One B has 2 O at 1.53 Å and 1 Be at 1.82 Å, and lies 0.70 Å from a site of Be, which in the perfect crystal has 4 neighbours at a mean 1.64 Å. One F has 2 Be at 1.57 to 1.59 Å and 1 Be at 1.80 Å, and lies 0.68 Å from a site of O, which in the perfect crystal has 4 neighbours at a mean 1.64 Å. The host's other largest moves are Be by 0.51 Å. The largest moments, in μB, are 0.47 on B.", "nearest_atoms_Å": ["F 1.02 0.18 -0.59", "B -1.02 -0.18 0.59", "O -2.32 -0.10 -0.20", "O -1.03 -0.77 2.00", "Be 0.53 0.00 -2.07", "Be 1.92 -0.81 0.26", "Be 0.04 1.30 0.43"]}, "Bader_charges_and_volumes_in_HSE06": "B +0.19 e and 8.6 Å³; F -0.97 e and 9.8 Å³", "elastic_dipole_eV": {"HSE06": [20.1, 16.9, 8.6, 3.3, -7.1, 2.3], "DD-r²SCAN": [20.7, 17.4, 8.8, 3.4, -7.2, 2.5], "r²SCAN": [20.0, 16.7, 8.2, 3.3, -7.0, 2.3]}, "relaxation_volume_Å3": {"HSE06": 10.7, "DD-r²SCAN": 10.4, "r²SCAN": 10.7}, "relaxation_volume_with_the_Fermi_level_at_the_conduction_band_Å3": {"HSE06": 2.7, "DD-r²SCAN": 2.3, "r²SCAN": 2.8}, "slopes_of_the_formation_energy": {"meV_per_%_of_biaxial_strain": {"(0 0 1)": {"HSE06": -339, "DD-r²SCAN": -351, "r²SCAN": -338}}, "meV_per_%_of_strain_under_uniaxial_stress": {"[1 0 0]": {"HSE06": -147, "DD-r²SCAN": -153, "r²SCAN": -148}, "[1 1 0]": {"HSE06": -142, "DD-r²SCAN": -149, "r²SCAN": -142}, "[0 1 0]": {"HSE06": -93, "DD-r²SCAN": -95, "r²SCAN": -93}}}}], "levels": [{"transition": "(+1/0)", "above_the_valence_band_eV": {"HSE06": 6.17, "DD-r²SCAN": 7.69, "r²SCAN": 5.49}, "growth_of_its_distance_from_the_valence_band_meV_per_GPa": {"HSE06": 14, "DD-r²SCAN": 14, "r²SCAN": 14}, "growth_of_its_distance_from_the_conduction_band_meV_per_GPa": {"HSE06": 36, "DD-r²SCAN": 37, "r²SCAN": 35}}, {"transition": "(0/-1)", "above_the_valence_band_eV": {"HSE06": 7.71, "DD-r²SCAN": 8.93, "r²SCAN": 6.77}, "growth_of_its_distance_from_the_valence_band_meV_per_GPa": {"HSE06": 34, "DD-r²SCAN": 34, "r²SCAN": 34}, "growth_of_its_distance_from_the_conduction_band_meV_per_GPa": {"HSE06": 16, "DD-r²SCAN": 17, "r²SCAN": 16}}], "agreement_of_the_methods": "Each of the defect's volumes and slopes has 3 methods. Of the 20 that aren't close to zero, they agree on every sign, and their range is a median 4% of the largest size. They agree on the order of the charges' volumes.", "series_in_HSE06": {"hydrostatic_pressure": {"volume_change_%": [-1.5, 0.0, 1.5], "pressure_GPa": [3.52, 0.0, -3.31], "band_gap_eV": [9.822, 9.65, 9.482], "charge_+1": {"change_in_formation_energy_meV": [63, 0, -64], "the_same_at_the_conduction_band_meV": [235, 0, -232], "mean_distance_from_F_to_its_3_nearest_Be_Å": [1.651, 1.661, 1.67], "mean_distance_from_B_to_its_3_nearest_O_Å": [1.492, 1.496, 1.501]}, "charge_0": {"change_in_formation_energy_meV": [112, 0, -112], "mean_distance_from_F_to_its_3_nearest_Be_Å": [1.679, 1.689, 1.699], "mean_distance_from_B_to_its_3_nearest_O_Å": [1.535, 1.541, 1.548]}, "charge_-1": {"change_in_formation_energy_meV": [227, 0, -228], "mean_distance_from_B_to_its_2_nearest_O_Å": [1.527, 1.531, 1.536], "mean_distance_from_F_to_its_2_nearest_Be_Å": [1.572, 1.578, 1.584]}, "(+1/0)_above_the_valence_band_eV": [6.222, 6.173, 6.126], "(0/-1)_above_the_valence_band_eV": [7.825, 7.709, 7.594]}, "biaxial_strain_on_(0 0 1)": {"strain_%": [-2.0, -1.0, 0.0, 1.0, 2.0], "stress_GPa": [-12.24, -5.85, 0.0, 5.35, 10.21], "volume_change_per_unit_strain": 1.64, "band_gap_eV": [9.956, 9.838, 9.65, 9.426, 9.205], "rise_of_the_valence_top_beyond_its_mean_slope_meV": [127, 33, 0, -5, -15], "charge_+1": {"change_in_formation_energy_meV": [208, 79, 0, -58, -130], "the_same_at_the_conduction_band_meV": [514, 267, 0, -282, -575], "mean_distance_from_F_to_its_3_nearest_Be_Å": [1.645, 1.653, 1.661, 1.669, 1.677], "mean_distance_from_B_to_its_3_nearest_O_Å": [1.487, 1.492, 1.496, 1.5, 1.504]}, "charge_0": {"change_in_formation_energy_meV": [247, 130, 0, -140, -289], "mean_distance_from_F_to_its_3_nearest_Be_Å": [1.673, 1.681, 1.689, 1.697, 1.706], "mean_distance_from_B_to_its_3_nearest_O_Å": [1.528, 1.534, 1.541, 1.548, 1.555]}, "charge_-1": {"change_in_formation_energy_meV": [475, 289, 0, -347, -710], "mean_distance_from_B_to_its_2_nearest_O_Å": [1.531, 1.53, 1.531, 1.533, 1.536], "mean_distance_from_F_to_its_2_nearest_Be_Å": [1.555, 1.567, 1.578, 1.587, 1.593]}, "(+1/0)_above_the_valence_band_eV": [6.213, 6.224, 6.173, 6.092, 6.014], "(0/-1)_above_the_valence_band_eV": [7.937, 7.869, 7.709, 7.502, 7.288]}, "uniaxial_stress_along_[1 0 0]_unless_another_is_named": {"strain_%": [-1.0, 0.0, 1.0], "stress_GPa": [-4.33, 0.0, 4.08], "volume_change_per_unit_strain": 0.62, "band_gap_eV": [9.714, 9.65, 9.565], "rise_of_the_valence_top_beyond_its_mean_slope_meV": [18, 0, -1], "charge_+1": {"direction": ["[1 1 0]", null, "[1 0 0]"], "change_in_formation_energy_meV": [-30, 0, -56], "the_same_at_the_conduction_band_meV": [34, 0, -141], "mean_distance_from_F_to_its_3_nearest_Be_Å": [1.654, 1.661, 1.662], "mean_distance_from_B_to_its_3_nearest_O_Å": [1.494, 1.496, 1.497]}, "charge_0": {"direction": ["[1 0 0]", null, "[0 1 0]"], "change_in_formation_energy_meV": [-48, 0, -135], "mean_distance_from_F_to_its_3_nearest_Be_Å": [1.682, 1.689, 1.688], "mean_distance_from_B_to_its_3_nearest_O_Å": [1.539, 1.541, 1.55]}, "charge_-1": {"direction": ["[0 1 0]", null, "[1 0 0]"], "change_in_formation_energy_meV": [67, 0, -150], "mean_distance_from_B_to_its_2_nearest_O_Å": [1.53, 1.531, 1.532], "mean_distance_from_F_to_its_2_nearest_Be_Å": [1.581, 1.578, 1.582]}, "(+1/0)_above_the_valence_band_eV": [6.156, 6.173, 6.094], "(0/-1)_above_the_valence_band_eV": [7.824, 7.709, 7.695]}}, "run_times": ["HSE06 relaxation and search for lower states of the perfect supercell, in the DFT code (300 atoms): 28 s on one H200.", "HSE06 relaxation and search for lower states, in the DFT code, 3 runs (300 atoms): 24 to 26 s each on one H100.", "HSE06 relaxations and searches for lower states under strain of the perfect supercell, in the DFT code, 5 runs (300 atoms): 34 to 61 s each on one H200.", "HSE06 relaxations and searches for lower states under strain, in the DFT code, 3 runs (300 atoms): 130 to 166 s each on one H100.", "DD-r²SCAN relaxation and search for lower states of the perfect supercell, in the DFT code (300 atoms): 45 s on one H200.", "DD-r²SCAN relaxation and search for lower states, in the DFT code, 3 runs (300 atoms): 32 to 42 s each on one H100.", "r²SCAN relaxation and search for lower states of the perfect supercell, in the DFT code (300 atoms): 181 s on 8 vCPUs (AMD EPYC).", "r²SCAN relaxation and search for lower states, in the DFT code, 3 runs (300 atoms): 139 to 217 s each on 8 vCPUs (AMD EPYC 9755)."]}